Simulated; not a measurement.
{"formula": "WNBr3", "space_group": "P-1", "property": "Bader charges", "method": {"name": "r²SCAN+rVV10, with Bader's analysis of the density", "program": "our DFT code", "known_error": "In our tests on over 100 crystals, our DFT code's and VASP's mean charges of an element differed by 0.01 e in the median, and by about 0.3 e at most, in perchlorates, where our DFT code's match a calculation with all the electrons."}, "notes": ["Sites are numbered by element in the order of the structure's list, and are given only where an element's atoms differ by 0.05 e or more.", "A Bader charge is not an oxidation state: in a salt it's usually smaller, and in an alloy it also counts how the atoms share the space.", "Our own script averages the atoms' charges, and gives any maximum of the density on a bond between two like atoms of a non-metal or metalloid to those atoms.", "The values leave out spin–orbit coupling.", "The remaining notes are on the crystal's structure and ground state.", "The gap of a halide in r²SCAN+rVV10 is typically 25 to 35% too narrow, by our tests."], "structure": {"cell": {"a": 8.389, "b": 8.293, "c": 9.264, "alpha": 105.95, "beta": 99.29, "gamma": 111.3}, "sites": [["W", "2i", 0.0536, 0.0143, 0.2353], ["W", "2i", 0.3458, 0.1249, 0.6228], ["N", "2i", 0.1624, 0.0554, 0.6902], ["N", "2i", 0.2197, 0.066, 0.3999], ["Br", "2i", 0.0416, 0.3214, 0.8743], ["Br", "2i", 0.0523, 0.321, 0.2976], ["Br", "2i", 0.2393, 0.0779, 0.0537], ["Br", "2i", 0.3438, 0.8067, 0.5266], ["Br", "2i", 0.3909, 0.4437, 0.6638], ["Br", "2i", 0.415, 0.7727, 0.1378]], "relaxed_in": "r²SCAN+rVV10", "starting_structure": "a guess, made by putting other elements into another crystal's structure, and relaxing or resizing it with learned potentials"}, "values": {"mean_charges_e": {"W": 2.31, "N": -1.08, "Br": -0.41}, "charges_of_unlike_sites_e": {"Br1": -0.37, "Br2": -0.37, "Br3": -0.47, "Br4": -0.46, "Br5": -0.37, "Br6": -0.42}, "mean_basin_volumes_Å3": {"W": 12.2, "N": 15.1, "Br": 35.8}}, "ground_state": {"method": "r²SCAN+rVV10", "program": "our DFT code", "energy_above_hull_meV_per_atom": 0, "magnetic_order": "none"}, "notes_on_the_results": {"notes": ["The basins leave out 2% of the cell, where the density is under 0.001 electrons per bohr³."]}, "run_times": {"this_property": ["Our DFT code, r²SCAN+rVV10 single point with Bader charges (20 atoms, 80 k-points): 42 s on 16 vCPUs (Intel Xeon)."]}}